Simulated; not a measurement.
{"capacitor": "A film of monoclinic (P2₁/c) HfO₂ (001), 8 cation planes thick, at the polar bulk's lattice, between Rh(110) electrodes", "model": "It's a periodic stack at 0 K, which starts as one domain with abrupt, coherent interfaces, though the search may move their outermost anions. One slab of the electrode joins the film's top to the next image's bottom, which shorts the capacitor. The cell's area is 78.5 Å², each plane has 6 of the film's cations, and the electrodes are strained onto it. Below, the bulk is a crystal that is held at the film's lattice in the plane, and relaxed across it. Unless a change is named, the film starts stoichiometric, with each face ending in half of a plane of O, one for each outermost cation. Its twofold axis lies in the plane, along the polar bulk's long axis, and is listed first. Polarisation is counted from the cubic fluorite's, with every O kept between its two planes of cations.", "method": "Plane-wave PAW DFT in VASP 6.6.1 at 520 eV, with 2 irreducible k-points, Gaussian smearing of 0.15 eV and no spin. For each face the learned potential PET-MAD proposed structures, from a basin-hopping search of the registry and the outermost atoms' places, at one orientation of the electrode. Where it found several low ones, they were ranked by three DFT steps each, in a film of 6 cation planes whose middle was held as in the bulk. The whole stack's atoms and its third cell vector were then relaxed in r²SCAN+rVV10, with PET-MAD proposing the steps. Every other method is a single point on that structure. A barrier is the distance from the Fermi level to the film's band edge, extrapolated to its outermost cations along the straight line of the electrostatic potential at its middle's atoms, whose slope is the field. In a polar (001) fluorite that line is fitted with a tail from each face, which falls to 31% a plane, so its field is the one that the middle would have without the faces' distortions. r²SCAN+rVV10's edges are those of a crystal that repeats the film's middle, on a Γ-centred mesh and without spin–orbit coupling. Each other method's edges are those, moved by its difference from r²SCAN+rVV10 in the bulk. r²SCAN+rVV10, PBEsol, LDA and RPBE, whose gaps are too small, are each self-consistent in the whole stack, as is TASK, whose gap is wider. The values with HSE06's edges keep r²SCAN+rVV10's potential and Fermi level in the stack. The polarisation is the Berry phase of the crystal that repeats the middle, and the displacement field adds the electrons' response to the film's field, by PBEsol's optical permittivity. A layer's offset is null where it lacks a fifth or more of the bulk's anions. A contact is a pair within 1.2 times the sum of its covalent radii, and isn't a bond where anions lie between two metals.", "known_errors": "These ideal interfaces miss our marks against measured ones, which are rough, oxidised and full of defects. Our 52 barriers with HSE06's edges are a mean of 0.6 eV (28%) off, counting three that we couldn't calculate as wholly wrong, and their changes between electrodes 0.47 eV (94%), with 71% of signs right. In GaN the Fermi level always came out too near the valence band, by up to 1.2 eV. In our own tests, HSE06 in the whole stack differed from its edges alone by a mean of 0.15 eV, and by up to 0.7 (25%). An electrode twice as thick moved two stacks' barriers by up to 0.07 eV (3%), and Quantum ESPRESSO matched VASP's PBEsol barriers to a mean of 0.01 eV (under 1%). These energies have no measured values to be checked against. Faces of nearly the same energy can have very different barriers, and the search can miss a lower one. Between HfO₂, Hf₀.₅Zr₀.₅O₂ and ZrO₂ on one electrode, beyond the usual shift between those films, 30% of the barriers differed by over 0.25 eV (14% of their mean), and the worst by 2.5 eV, which can reverse the change on switching. So such a difference may come from the face that was found, and not from the film or electrode.", "numerical_checks": "The relaxation took 7 DFT points, and left a largest force of 0.026 eV/Å. A single point with spin ended with no moment over 0.05 µB. A finer k-mesh moves PBEsol's barriers by up to 0.013 eV (0.3% of its gap), and the voltage across the film from -0.001 to -0.001 V.", "the_film's_bulk": {"lattice": "held at the film's in the plane", "atoms_in_its_cell": 12, "that_cell's_r²SCAN+rVV10_edges_A": [5.221, 5.012, 5.23], "angles_deg": [98.7, 90.0, 90.0], "gaps_eV": {"r²SCAN+rVV10": 4.65, "PBEsol": 4.08, "LDA": 4.0, "RPBE": 4.26, "TASK": 5.51, "HSE06": 5.78}, "the_polar_phase's_r²SCAN+rVV10_polarisation_across_the_film_uC_per_cm2": 54.8, "its_PBEsol_optical_permittivity": 5.0}, "the_electrodes": {"crystal": "fcc Rh", "face": "Rh(110)", "r²SCAN+rVV10_bulk_a_b_c_A": [3.795, 3.795, 3.795], "principal_strains_to_fit_the_film_percent": [-1.0, -2.7], "atomic_planes": 7, "atoms_in_its_first_plane": {"Rh": 8}}, "against_the_polar_film": {"about": "Both capacitors have the same atoms and the polar bulk's lattice in the plane, and each has its own lowest interfaces.", "this_film": "It stays monoclinic.", "the_polar_film": "It stays polar, with 106% of the bulk's polarisation across its middle.", "energy_over_the_polar_capacitor_meV_per_formula_unit": {"r²SCAN+rVV10": -38.0, "PBEsol": -53.0, "LDA": -38.0, "RPBE": -104.0, "the_methods_agree_in_sign": "yes", "PBEsol_on_a_finer_k-mesh": -53.0}, "the_same_for_the_bulk_crystals_in_that_plane_meV_per_formula_unit": {"r²SCAN+rVV10": -40.0, "PBEsol": -53.0, "LDA": -45.0, "RPBE": -77.0}, "what_the_two_interfaces_and_the_field_add_to_that_difference_J_per_m2": {"r²SCAN+rVV10": 0.01, "PBEsol": 0.0, "LDA": 0.07, "RPBE": -0.27}}, "the_film": {"outcome": "It stays monoclinic.", "between_the_outermost_cation_planes_A": 18.24, "barriers_at_the_bottom_and_top_eV": {"HSE06's edges on r²SCAN+rVV10's line-up": {"for_electrons": [2.12, 2.12], "for_holes": [3.63, 3.63]}, "r²SCAN+rVV10": {"for_electrons": [1.72, 1.72], "for_holes": [2.9, 2.9]}, "PBEsol": {"for_electrons": [1.44, 1.43], "for_holes": [2.61, 2.61]}, "LDA": {"for_electrons": [1.38, 1.38], "for_holes": [2.59, 2.59]}, "RPBE": {"for_electrons": [1.58, 1.57], "for_holes": [2.65, 2.65]}, "TASK": {"for_electrons": [2.17, 2.16], "for_holes": [3.31, 3.32]}, "PBEsol_on_a_finer_k-mesh": {"for_electrons": [1.45, 1.45], "for_holes": [2.6, 2.6]}}, "upward_field_in_the_film_MV_per_cm": {"r²SCAN+rVV10": 0.0, "PBEsol": 0.0, "LDA": 0.0, "RPBE": 0.0, "TASK": 0.0}, "r²SCAN+rVV10_in_the_middle": {"upward_polarisation_of_its_structure_at_no_field_uC_per_cm2": 0.0, "upward_displacement_field_uC_per_cm2": 0.0, "strain_across_the_film_percent": 0.4}, "r²SCAN+rVV10_cation_planes_from_the_bottom": {"height_A": [0.0, 2.62, 5.22, 7.82, 10.42, 13.01, 15.62, 18.24], "cations'_offset_above_their_layer's_anions_A": [null, 0.0, 0.0, 0.0, 0.0, 0.0, 0.0, null], "that_offset_in_the_bulk_A": [0.0, 0.0, 0.0, 0.0, 0.0, 0.0, 0.0, 0.0], "states_at_the_Fermi_level_per_eV_and_cation": [0.077, 0.0041, 0.00025, 1.5e-05, 1.5e-05, 0.00025, 0.0042, 0.077], "cations'_mean_Bader_charge_e": [2.5, 2.64, 2.64, 2.64, 2.64, 2.64, 2.64, 2.5]}, "r²SCAN+rVV10_interfaces": {"bottom": {"outermost_cations_to_the_electrode's_first_plane_A": 2.6, "that_plane's_buckling_A": 0.23, "outermost_non-metals'_heights_beyond_those_cations_A": {"O": [0.49, 0.6, 0.67, 0.9, 0.93, 1.16]}, "contacts_from_the_film_to_the_electrode": [{"pair": "O–Rh", "per_nm2": 8.9, "shortest_and_mean_A": [1.97, 2.13]}, {"pair": "Hf–Rh", "per_nm2": 21.7, "shortest_and_mean_A": [2.75, 3.26]}], "Bader_charge_of_the_electrode's_nearer_half_e_per_nm2": 0.05, "outermost_non-metals'_mean_Bader_charges_e": {"O": -1.2}, "search": "PET-MAD relaxed 192 structures, and DFT tried 4. In J/m² over the chosen one they had 0.01, 0.00, 0.06, 0.07 in r²SCAN+rVV10, roughly, and -0.01, 0.00, 0.06, 0.06 on PET-MAD."}, "top": {"outermost_cations_to_the_electrode's_first_plane_A": 2.6, "that_plane's_buckling_A": 0.23, "outermost_non-metals'_heights_beyond_those_cations_A": {"O": [0.49, 0.59, 0.68, 0.89, 0.93, 1.16]}, "contacts_from_the_film_to_the_electrode": [{"pair": "O–Rh", "per_nm2": 8.9, "shortest_and_mean_A": [1.97, 2.13]}, {"pair": "Hf–Rh", "per_nm2": 21.7, "shortest_and_mean_A": [2.76, 3.26]}], "Bader_charge_of_the_electrode's_nearer_half_e_per_nm2": 0.05, "outermost_non-metals'_mean_Bader_charges_e": {"O": -1.2}, "search": "PET-MAD relaxed 192 structures, and DFT tried 4. In J/m² over the chosen one they had 0.02, 0.00, 0.06, 0.07 in r²SCAN+rVV10, roughly, and -0.01, 0.00, 0.06, 0.06 on PET-MAD."}}, "r²SCAN+rVV10_structure": {"formula": "O96Hf48Rh56", "cell_A": [[5.221, 0.0, 0.0], [0.0, 15.035, 0.0], [-0.782, -6.784, 31.492]], "only_these_atoms_are_printed": "those from 0.7 Å inside the outermost cations' planes to 3.7 Å outside", "atoms_x_y_z_A": "Rh 1.72 1.94 -2.69; Rh 1.70 5.65 -2.68; Rh 1.69 9.52 -2.63; Rh 4.27 9.41 -2.60; Rh 4.28 5.66 -2.60; Rh 4.28 13.09 -2.57; Rh 1.66 13.01 -2.57; Rh 4.35 1.94 -2.46; O 1.59 11.28 -1.16; O 1.74 1.06 -0.93; O 1.36 6.43 -0.90; O 4.22 8.52 -0.67; O 4.48 3.12 -0.60; O 4.35 13.32 -0.49; Hf 0.18 0.03 -0.19; Hf 0.16 4.96 -0.17; Hf 0.23 10.07 -0.17; Hf 2.83 7.31 0.14; Hf 2.75 12.33 0.18; Hf 2.84 2.28 0.21; O 1.74 3.91 0.49; O 1.62 8.88 0.56; O 1.59 13.89 0.60; O 3.60 5.70 17.64; O 3.58 10.71 17.68; O 3.46 0.64 17.75; Hf 2.36 2.28 18.03; Hf 2.45 7.26 18.05; Hf 2.36 12.28 18.10; Hf 4.97 9.52 18.40; Hf 5.04 14.63 18.41; Hf 5.01 4.53 18.43; O 0.84 6.27 18.73; O 0.72 1.43 18.83; O 0.99 11.06 18.92; O 3.85 13.14 19.13; O 3.48 3.48 19.17; O 3.62 8.30 19.40; Rh 0.86 2.58 20.70; Rh 3.55 6.54 20.80; Rh 0.93 6.46 20.81; Rh 0.92 13.89 20.83; Rh 0.94 10.14 20.84; Rh 3.51 10.03 20.87; Rh 3.50 13.90 20.92; Rh 3.48 2.58 20.92"}}, "run_times": ["r²SCAN+rVV10 relaxation of the film's bulk crystal in VASP, 2 runs (12 atoms): 678 to 857 s each on 32 vCPUs (AMD EPYC).", "r²SCAN+rVV10, PBEsol, LDA, RPBE, TASK band edges of the film's bulk crystal in VASP, 2 runs (12 atoms): 100 to 106 s each on 32 vCPUs (AMD EPYC).", "HSE06 band edges of the film's bulk crystal in VASP, 2 runs (12 atoms): 1,671 to 2,133 s each on 32 vCPUs (AMD EPYC).", "r²SCAN+rVV10 Berry phases and PBEsol optical permittivity of the film's bulk crystal in VASP (12 atoms): 1,045 s on 32 vCPUs (AMD EPYC).", "r²SCAN+rVV10 relaxation of an electrode's bulk crystal in VASP (4 atoms): 387 s on 16 vCPUs (AMD EPYC).", "search for an interface's structure with the learned potential PET-MAD, 4 runs (128 atoms): 622 to 1,235 s each on 32 vCPUs (AMD EPYC, Intel Xeon).", "first relaxation of a capacitor with the learned potential PET-MAD, 16 runs (164 to 200 atoms): 17 to 32 s each on 8 vCPUs (AMD EPYC, Intel Xeon).", "r²SCAN+rVV10 relaxation of a capacitor in VASP, with steps from PET-MAD, 17 runs (164 to 200 atoms): 1,869 to 5,818 s each on 32 vCPUs (AMD EPYC, Intel Xeon).", "r²SCAN+rVV10 single point of a capacitor in VASP, with Bader charges by critic2, 2 runs (200 atoms): 1,957 to 1,963 s each on 32 vCPUs (AMD EPYC).", "PBEsol, LDA, RPBE single points of a capacitor in VASP, 2 runs (200 atoms): 1,647 to 3,777 s each on 32 vCPUs (AMD EPYC).", "PBEsol single point of a capacitor in VASP, 2 runs (200 atoms): 1,793 to 2,215 s each on 32 vCPUs (AMD EPYC).", "r²SCAN+rVV10 single point of a capacitor with spin in VASP, 2 runs (200 atoms): 2,692 to 4,333 s each on 32 vCPUs (AMD EPYC, Intel Xeon).", "TASK single point of a capacitor in VASP, 2 runs (200 atoms): 1,593 to 1,933 s each on 32 vCPUs (AMD EPYC).", "r²SCAN+rVV10 band edges and Berry phase of a crystal that repeats the film's middle in VASP, 2 runs (12 atoms): 87 to 93 s each on 32 vCPUs (AMD EPYC)."]}